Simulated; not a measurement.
{"title": "Br dissolved in CoSi₂, between its sites and at its vacancies", "series": ["Br in silicides, at vacancies", "Br in silicides, between the sites", "Light impurities in CoSi₂, at Co vacancies", "Light impurities in CoSi₂, at Si vacancies", "Light impurities in CoSi₂, between the sites"], "method": "Plane-wave PAW DFT in VASP 6.6.1, in a neutral periodic cell of the ideal crystal, of fixed size, with no spin–orbit coupling. The supercells have no spin, though PBEsol tested the guest's main structures for a moment. The learned potentials PET-OMat-S 1.0 and PET-MAD-S 1.6 proposed structures and shaped the optimiser's steps, and give none of the values. r²SCAN relaxed them with quicker settings: a coarse 2×2×2 k-mesh, a smearing of 0.2 eV, a cutoff of 400 eV, and softer PAW datasets, some with fewer semicore shells. Those also gave the guest's force constants, by central differences with the host held still. Its final energies are single points at 500 eV, with the recommended or harder datasets, on a 4×4×4 mesh in the coarse mesh's density (Harris's energy), extrapolated from a smearing of 0.1 eV to none. For those each structure was given any symmetry that it had within 0.1 Å, and stretched to those datasets' lattice, which was relaxed at 800 eV. r²SCAN+rVV10, PBEsol and RPBE gave single points at those structures on the coarse mesh, stretched to each one's own lattice (for r²SCAN+rVV10 only to first order, by the pressure), and take r²SCAN's correction for the mesh and its force constants. Each relaxed its own gases and elements.", "search": "Each potential relaxed the guest from starts all over the crystal and within 2.8 Å of each vacancy, and shook the lowest forms. Forms with a neighbour of another element in the vacancy, and the guest at that neighbour's site, were also sought. r²SCAN screened the unlike low ones by single points, and relaxed the likeliest. A lower form can be missed, and the guest meets no other defect or guest. Twenty random cases were searched again, harder and from another seed but with the same potentials. They gave no lower interstitial, and one trap that was 0.04 eV lower. ", "definitions": "A solution energy is that of putting one guest atom in the crystal, in the lowest form found, and is positive where that costs energy. It's static unless it has the zero-point energies, of the guest and the gas alone. At a vacancy the guest may take the empty site or lie beside it, and the removed atom joins its own pure element (hexagonal close-packed Co; diamond-cubic Si), so those energies are lower in a crystal that is poor in that element, and the sites are not for one equilibrium. A binding energy is that gained when an interstitial guest meets a vacancy that is already there. A solubility is the guests per host atom in equilibrium with 1 bar of each named gas, for an ideal gas and guests that don't meet. Above about −2 it only says how far the guest's activity must fall for the solution to be dilute, and any compound that the guest forms with the host would cap it. Values at a temperature count the guest's own harmonic vibrations and its equivalent places, but not the host's vibrations, expansion, melting or changes of phase, which can be worth a decade or two. A relaxation volume is the defect's swelling of the crystal at a fixed shape: the rise in the cell's pressure times its volume, over the bulk modulus for an even scaling of the perfect crystal. A free crystal's can differ much where the crystal is anisotropic or its atoms shift under pressure, and a small one even in sign. The strain energy is roughly what the even swelling would release, and hasn't been taken off.", "known_errors": "We found no sound measurement for this sort of guest and host, so these values are unchecked. In tests, a still finer mesh moved solution and binding energies by up to 0.07 eV (6%) in eight cases, harder datasets at 600 eV by up to 0.04 eV (1%) in six, and a self-consistent density moved five solution energies by up to 0.03 eV (1%). Seventeen metals' vacancies were within 3% of a second program's. The fine mesh's own correction can be 0.6 eV (20 to 60%), so the other methods, which borrow it, aren't wholly independent. The cell's size wasn't tested. Relaxation volumes come from the coarse mesh, and were up to 12% off for five interstitials, and probably about 20% for copper's vacancy, though one doubtful test gave 50%.", "host": {"name": "CoSi₂", "structure": "fluorite", "space_group": "Fm-3m (225)", "r²SCAN lattice constants, Å": [5.314, 5.314, 5.314], "r²SCAN bulk modulus, under a uniform stretch with no relaxation, GPa": 198, "supercell": "192 sites, about 15 Å or more from their images", "formation energy, eV per atom": {"r²SCAN": -0.42, "r²SCAN+rVV10": -0.43, "PBEsol": -0.58, "RPBE": -0.42}, "r²SCAN mean Bader charges, e": {"Co": -1.23, "Si": 0.62}}, "forms": {"as an interstitial": {"solution energy, eV": {"from Br₂ gas": {"static": {"r²SCAN": 4.17, "r²SCAN+rVV10": 3.94, "PBEsol": 3.61, "RPBE": 4.2}, "with zero-point energies": {"r²SCAN": 4.19, "r²SCAN+rVV10": 3.96, "PBEsol": 3.63, "RPBE": 4.22}}, "from HBr, leaving H₂": {"static": {"r²SCAN": 4.71, "r²SCAN+rVV10": 4.48, "PBEsol": 4.14, "RPBE": 4.68}, "with zero-point energies": {"r²SCAN": 4.71, "r²SCAN+rVV10": 4.48, "PBEsol": 4.14, "RPBE": 4.68}}}, "agreement": "r²SCAN, r²SCAN+rVV10, PBEsol and RPBE put the static solution energy from Br₂ gas from 3.61 to 4.20 eV, a spread of 14% of r²SCAN's value.", "log₁₀ of the solubility in this form": {"under Br₂": {"100 °C": {"r²SCAN": -60.9, "r²SCAN+rVV10": -57.9, "PBEsol": -53.4, "RPBE": -61.4}, "400 °C": {"r²SCAN": -35.6, "r²SCAN+rVV10": -34.0, "PBEsol": -31.5, "RPBE": -35.9}, "800 °C": {"r²SCAN": -23.9, "r²SCAN+rVV10": -22.8, "PBEsol": -21.2, "RPBE": -24.0}}, "under HBr and H₂": {"100 °C": {"r²SCAN": -68.6, "r²SCAN+rVV10": -65.5, "PBEsol": -60.9, "RPBE": -68.2}, "400 °C": {"r²SCAN": -40.1, "r²SCAN+rVV10": -38.4, "PBEsol": -35.9, "RPBE": -39.9}, "800 °C": {"r²SCAN": -26.8, "r²SCAN+rVV10": -25.7, "PBEsol": -24.1, "RPBE": -26.7}}}, "r²SCAN's lowest form": {"form": "The guest is on a site of Co, 0.28 Å from its centre. An atom of Co (3.0 Å from the guest) lies off the sites, or shares one.", "guest's nearest atoms' distances, Å": {"Si": [2.56, 2.56, 2.56, 2.56, 2.8, 2.8, 2.8, 2.8], "Co": [2.98]}, "guest's Bader charge, e": -0.81, "guest's Bader volume, Å³": 20.4, "quanta of the guest's vibrations, meV": [18, 18, 19], "relaxation volume, Å³": 21.7, "strain energy of the fixed cell, eV": 0.12, "atoms around the guest (x y z from it, Å)": "Si 1.55 -1.31 -1.55; Si -1.55 -1.31 1.55; Si -1.55 -1.31 -1.55; Si 1.55 -1.31 1.55; Si -1.53 1.78 -1.53; Si 1.53 1.78 1.53; Si 1.53 1.78 -1.53; Si -1.53 1.78 1.53; Co 0.00 2.98 0.00"}}, "at the Co vacancy": {"lone vacancy's formation energy, eV": {"r²SCAN": 2.1, "r²SCAN+rVV10": 2.1, "PBEsol": 2.3, "RPBE": 2.07}, "solution energy, with the making of the vacancy, eV": {"from Br₂ gas": {"static": {"r²SCAN": 4.24, "r²SCAN+rVV10": 4.07, "PBEsol": 4.11, "RPBE": 4.45}, "with zero-point energies": {"r²SCAN": 4.26, "r²SCAN+rVV10": 4.09, "PBEsol": 4.13, "RPBE": 4.47}}, "from HBr, leaving H₂": {"static": {"r²SCAN": 4.78, "r²SCAN+rVV10": 4.6, "PBEsol": 4.64, "RPBE": 4.93}, "with zero-point energies": {"r²SCAN": 4.78, "r²SCAN+rVV10": 4.6, "PBEsol": 4.64, "RPBE": 4.93}}}, "binding energy, eV": {"static": {"r²SCAN": 2.03, "r²SCAN+rVV10": 1.98, "PBEsol": 1.8, "RPBE": 1.81}, "with zero-point energies": {"r²SCAN": 2.03, "r²SCAN+rVV10": 1.98, "PBEsol": 1.8, "RPBE": 1.81}}, "agreement": "r²SCAN, r²SCAN+rVV10, PBEsol and RPBE put the static binding energy from 1.80 to 2.03 eV, a spread of 11% of r²SCAN's value.", "log₁₀ of the vacancies per host atom that would trap half of the guests": {"100 °C": {"r²SCAN": -27.1, "r²SCAN+rVV10": -26.5, "PBEsol": -24.0, "RPBE": -24.2}, "400 °C": {"r²SCAN": -14.9, "r²SCAN+rVV10": -14.5, "PBEsol": -13.2, "RPBE": -13.3}, "800 °C": {"r²SCAN": -9.2, "r²SCAN+rVV10": -9.0, "PBEsol": -8.1, "RPBE": -8.2}}, "in r²SCAN": {"form": "The guest is on a site of Co, 0.0 Å from its centre.", "guest's nearest atoms' distances, Å": {"Si": [2.66, 2.66, 2.66, 2.66, 2.66, 2.66, 2.66, 2.66]}, "guest's Bader charge, e": -0.8, "guest's Bader volume, Å³": 20.6, "quanta of the guest's vibrations, meV": [19, 19, 19], "relaxation volume, Å³": 18.8, "strain energy of the fixed cell, eV": 0.09, "atoms around the guest (x y z from it, Å)": "Si 1.54 1.54 1.54; Si 1.54 -1.54 -1.54; Si -1.54 1.54 -1.54; Si 1.54 1.54 -1.54; Si -1.54 -1.54 1.54; Si 1.54 -1.54 1.54; Si -1.54 1.54 1.54; Si -1.54 -1.54 -1.54"}}, "at the Si vacancy": {"lone vacancy's formation energy, eV": {"r²SCAN": 2.34, "r²SCAN+rVV10": 2.45, "PBEsol": 2.59, "RPBE": 2.0}, "solution energy, with the making of the vacancy, eV": {"from Br₂ gas": {"static": {"r²SCAN": 3.31, "r²SCAN+rVV10": 3.14, "PBEsol": 2.94, "RPBE": 3.36}, "with zero-point energies": {"r²SCAN": 3.33, "r²SCAN+rVV10": 3.17, "PBEsol": 2.97, "RPBE": 3.38}}, "from HBr, leaving H₂": {"static": {"r²SCAN": 3.85, "r²SCAN+rVV10": 3.68, "PBEsol": 3.47, "RPBE": 3.83}, "with zero-point energies": {"r²SCAN": 3.86, "r²SCAN+rVV10": 3.69, "PBEsol": 3.48, "RPBE": 3.85}}}, "binding energy, eV": {"static": {"r²SCAN": 3.2, "r²SCAN+rVV10": 3.25, "PBEsol": 3.26, "RPBE": 2.84}, "with zero-point energies": {"r²SCAN": 3.19, "r²SCAN+rVV10": 3.24, "PBEsol": 3.25, "RPBE": 2.83}}, "agreement": "r²SCAN, r²SCAN+rVV10, PBEsol and RPBE put the static binding energy from 2.84 to 3.26 eV, a spread of 13% of r²SCAN's value.", "log₁₀ of the vacancies per host atom that would trap half of the guests": {"100 °C": {"r²SCAN": -42.5, "r²SCAN+rVV10": -43.2, "PBEsol": -43.3, "RPBE": -37.7}, "400 °C": {"r²SCAN": -23.2, "r²SCAN+rVV10": -23.6, "PBEsol": -23.7, "RPBE": -20.6}, "800 °C": {"r²SCAN": -14.3, "r²SCAN+rVV10": -14.6, "PBEsol": -14.6, "RPBE": -12.6}}, "in r²SCAN": {"form": "The guest is on a site of Si, 0.0 Å from its centre.", "guest's nearest atoms' distances, Å": {"Co": [2.32, 2.32, 2.32, 2.32], "Si": [2.81, 2.81, 2.81, 2.81, 2.81, 2.81]}, "guest's Bader charge, e": -0.36, "guest's Bader volume, Å³": 17.1, "quanta of the guest's vibrations, meV": [26, 26, 26], "relaxation volume, Å³": 8.2, "strain energy of the fixed cell, eV": 0.02, "atoms around the guest (x y z from it, Å)": "Co -1.34 -1.34 -1.34; Co -1.34 1.34 1.34; Co 1.34 -1.34 1.34; Co 1.34 1.34 -1.34; Si 2.81 0.00 0.00; Si 0.00 2.81 0.00; Si 0.00 0.00 -2.81; Si 0.00 0.00 2.81; Si 0.00 -2.81 0.00; Si -2.81 0.00 0.00"}}}, "run_times": ["a perfect crystal, relaxed in r²SCAN in VASP, 4 runs (2 to 3 atoms): 62 to 189 s each on 32 vCPUs (AMD EPYC, Intel Xeon).", "a perfect crystal, relaxed in PBEsol in VASP, 3 runs (2 to 3 atoms): 34 to 140 s each on 32 vCPUs (AMD EPYC).", "a perfect crystal, relaxed in RPBE in VASP, 3 runs (2 to 3 atoms): 33 to 172 s each on 32 vCPUs (AMD EPYC, Intel Xeon).", "a perfect crystal, relaxed in r²SCAN+rVV10 in VASP, 3 runs (2 to 3 atoms): 77 to 237 s each on 32 vCPUs (AMD EPYC, Intel Xeon).", "a reference gas, relaxed in r²SCAN in VASP, with its vibrations, 3 runs (2 atoms): 171 to 225 s each on 16 vCPUs (AMD EPYC).", "a reference gas, relaxed in PBEsol in VASP, with its vibrations, 3 runs (2 atoms): 78 to 195 s each on 16 vCPUs (AMD EPYC).", "a reference gas, relaxed in RPBE in VASP, with its vibrations, 3 runs (2 atoms): 80 to 177 s each on 16 vCPUs (AMD EPYC).", "a reference gas, relaxed in r²SCAN+rVV10 in VASP, with its vibrations, 3 runs (2 atoms): 389 to 766 s each on 16 vCPUs (AMD EPYC).", "single points in r²SCAN and r²SCAN+rVV10 in VASP, with Bader charges by critic2, and r²SCAN's levels on the fine mesh, 9 runs (191 to 193 atoms): 5,334 to 18,352 s each on 32 vCPUs (AMD EPYC, Intel Xeon).", "a PBEsol single point in VASP, on the coarse mesh, 9 runs (191 to 193 atoms): 1,603 to 3,144 s each on 16 vCPUs (AMD EPYC, Intel Xeon).", "a RPBE single point in VASP, on the coarse mesh, 9 runs (191 to 193 atoms): 2,074 to 5,404 s each on 16 vCPUs (AMD EPYC, Intel Xeon).", "a search for forms and paths with the learned potential PET-OMat-S 1.0, which only proposes structures (193 atoms): 2,821 s on 8 vCPUs (AMD EPYC).", "a search with a learned potential, with no result as it ran out of memory, 3 runs: 37 to 115 s each on 8 vCPUs (Intel Xeon).", "a search for forms and paths with the learned potential PET-MAD-S 1.6, which only proposes structures (193 atoms): 3,395 s on 32 vCPUs (AMD EPYC).", "the choice of the next runs, with any further paths from the learned potential PET-OMat-S 1.0, 7 runs: 4 to 13 s each on 4 vCPUs (AMD EPYC, Intel Xeon).", "a r²SCAN single point in VASP, to screen a proposed structure, 74 runs (191 to 193 atoms): 1,893 to 7,511 s each on 16 vCPUs (AMD EPYC, Intel Xeon).", "a r²SCAN relaxation in VASP, with the guest's force constants, 4 runs (192 to 193 atoms): 4,506 to 9,034 s each on 32 vCPUs (AMD EPYC, Intel Xeon).", "a r²SCAN search for a saddle in VASP, with the guest's force constants and a descent to its ends, 3 runs (193 atoms): 6,268 to 24,768 s each on 32 vCPUs (AMD EPYC, Intel Xeon).", "a r²SCAN search for a saddle in VASP, from an elastic band, with the guest's force constants and a descent to its ends (193 atoms): 52,644 s on 32 vCPUs (AMD EPYC).", "PBEsol single points in VASP, with and without spin, 4 runs (192 to 193 atoms): 3,850 to 5,701 s each on 16 vCPUs (AMD EPYC, Intel Xeon).", "a search with a learned potential, with no result as it ran out of memory, 2 runs: 82 to 89 s each on 4 vCPUs (AMD EPYC).", "a search for single sites' forms with the learned potential PET-MAD-S 1.6, which only proposes structures, 2 runs (191 atoms): 384 to 643 s each on 16 vCPUs (Intel Xeon).", "a search for single sites' forms with the learned potential PET-OMat-S 1.0, which only proposes structures, 2 runs (191 atoms): 267 to 574 s each on 4 vCPUs (AMD EPYC).", "a r²SCAN relaxation in VASP, 2 runs (191 atoms): 3,401 to 6,177 s each on 32 vCPUs (AMD EPYC).", "a search for the guest's forms at a vacancy with the learned potential PET-OMat-S 1.0, which only proposes structures, 4 runs (192 atoms): 132 to 350 s each on 8 vCPUs (AMD EPYC, Intel Xeon).", "a search for the guest's forms at a vacancy with the learned potential PET-MAD-S 1.6, which only proposes structures, 2 runs (192 atoms): 246 to 426 s each on 32 vCPUs (AMD EPYC, Intel Xeon)."]}